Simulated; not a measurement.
{"film": "amorphous Ga–Zn oxide (Ga:Zn = 1:5)", "defect": "an added N₂ molecule", "series": "N₂ molecules in amorphous Ga–Zn oxide (Ga:Zn = 1:5), from site to site", "method": "Plane-wave PAW DFT in our DFT code, at the one k-point (¼, ¼, ¼) and at the film's own fixed lattice. r²SCAN found the structures, with the middle of a smooth cutoff at 330 eV in the searches and then at 540 eV. HSE06, DD-PBE0 and HISS are single points at those structures, at 510 eV. DD-PBE0 has 1/ε∞ = 0.288 of exact exchange, by the film's calculated ε∞, and HISS is a double range-separated hybrid. An even number of electrons was relaxed without spin, and then tested for a lower magnetic state in r²SCAN, but not in the hybrids. \"HSE06, relaxed\" is no single point, but has each structure converged again in HSE06. At each charge DFT relaxed starting structures about the site. Where a first round of those gave a form of the wanted sort, with an even number of electrons, a learned potential proposed more. The lowest form of that sort was taken, which needn't be the lowest in the cell. Where hops were searched, it then settled, step by step, into any lower minimum that it reaches with its charge kept, either over less than 0.2 eV or, if that minimum is no hop away, by a way no higher than its lowest hop. The film wasn't annealed about it. Only whole, neutral N₂ was searched. The first starts lay within about 3.5 Å of the chosen O, and were followed wherever they relaxed to. No dispersion correction was added, which would lower a molecule's energy in the film. Its turning and rattling are treated as harmonic vibrations, which is crude in a wide void. A formation energy counts from the free molecule at rest. The edges are from a 2×2×2 mesh through Γ. Electrons that spread over more than a quarter of the atoms are the band's, and give no value. Atoms' charges and spins, lengths and harmonic wavenumbers are r²SCAN's, the last with all but the defect's own atoms held. A free energy adds the ideal gases, those atoms' modes and an O₂'s spin states, less the chosen O's three modes for each O of the film that those atoms include or replace, and no other change in the film's vibrations or edges. To see whether the glass itself had relaxed, each of r²SCAN's forms was undone and relaxed, which can miss a gain. A form one hop away wasn't, and may include one. It's the end of a hop that was recorded, and others may end lower. In, Ga and Zn count as bonded to O, F or N within 2.65, 2.35 and 2.5 Å, and to Cl within 0.35 more. Two anions are bonded within 2.1 Å, or 2.3 with Cl. A metal's count of O leaves out an added O₂. Its bond to O is broken or made if it passes that length by 0.15 Å on both sides. Coordinates are in Å from the middle of the defect's anions, or from the O that has most of a lone hole, as are a form's distances to the chosen site and to other forms. The film's change leaves out any atom that is added or taken out, with its bonds.", "film's_making": "The film is modelled by 7 cubic, periodic and stoichiometric cells of 150 atoms, with no surface and no hydrogen of their own. A learned potential cooled each from a melt, at 30 K/ps from 1,900 to 700 K, at no pressure. Most compositions were cooled more slowly, but those like this one then tend to crystallise. 1 more of this film's cells was dropped for beginning to crystallise. r²SCAN relaxed the cells to zero pressure, though a cube keeps a shear stress of about 1 GPa, and aged them: it put a vacancy (neutral, and +2) or a proton at each O, or a hydride beside each metal atom, relaxed, undid that and relaxed again, and kept any form that was over 0.04 eV lower with no O–O or metal–metal bond. A wider search can still find lower ones. A sputtered or ALD film isn't made so, and its structure may differ.", "known_errors": "At 30 sites of ten such defects in three compositions, r²SCAN's search was repeated with up to twice the starts and other random shakes. Of their 55 forms, 51 kept their energy within 0.05 eV. The other four differed by 0.3 to 0.5 eV (20 to 35% of r²SCAN's mean gap), two each way, so a search can miss a lower form. In cells four times as large, relaxed again in r²SCAN at the lower cutoff and with no new search, 55 formation energies moved by 0.13 eV, and 39 levels by 0.12 (root mean squares; both about 9% of that gap). Those of charged added O, of two holes and of two trapped electrons moved by up to 0.5. At the same structures, 16 r²SCAN levels differed in VASP by 0.04 eV, and 47 formation energies by 0.08 (root mean squares; 3 and 6% of that gap).", "lab_check": "No energy or level of this defect in an amorphous film was compared with a measurement, so those and their trends with composition are unchecked.", "cell": {"atoms": "Ga12 Zn60 O78", "side_Å": 12.46, "film's_density_g/cm³": 5.27}, "site": "cell 4, site 113, an O that was chosen beside its cell's widest void", "cell's_gap_eV": {"r²SCAN": 1.33, "HSE06": 2.53, "DD-PBE0": 3.6, "HISS": 3.41, "HSE06, relaxed": 2.57}, "charges": [{"charge": "0", "starting_structures": "27", "it_is": "an N₂ molecule", "bonds": ["N–N at 1.096 Å"], "its_anions": [{"atom": "N", "its_metals_(and_how_many_O_each_has)": "none", "Bader_charge_e": 0.0}, {"atom": "N", "its_metals_(and_how_many_O_each_has)": "Zn at 2.39 Å (3 O)", "Bader_charge_e": -0.08}], "from_the_chosen_site_Å": 4.04, "film's_change": {"furthest_move": "Zn by 0.58 Å", "move_over_0.5_Å": "1 Zn", "bonds_broken": "1 Zn–O"}, "atoms_within_3.5_Å_xyz": "N 0.31 0.26 -0.37; N -0.31 -0.26 0.37; O 0.58 2.34 0.97; Zn -2.04 -1.19 -1.64; Zn -0.86 -1.27 2.47; O -0.95 -2.64 -0.92; O -2.92 0.26 -0.72; O -0.64 -0.55 -2.91; Zn -0.04 1.23 -2.80; Zn 1.35 1.34 2.43; Zn 0.57 -3.11 0.36; Zn 2.88 -1.41 -0.04; O 0.59 -0.28 3.21; O 1.78 -2.56 -1.22; O 2.15 -2.18 1.54; Zn 0.32 -2.40 -2.47", "its_own_atoms'_wavenumbers_cm⁻¹": [2360, 264, 222, 182, 97, 80], "formation_energy_eV": {"r²SCAN": 0.34, "HSE06": 0.73, "DD-PBE0": 0.69, "HISS": 0.59, "HSE06, relaxed": 0.74}, "to_add_for_a_free_energy_eV": {"against": "1 bar of N₂", "100 °C": 0.57}}], "note_on_the_runs": "A run of rough relaxations has up to four, with the time of all and the steps of the longest.", "run_times": ["rough r²SCAN relaxations of a search, in our DFT code, 8 runs (150 to 152 atoms): 56 to 820 s each on 4 vCPUs (AMD EPYC, Intel Xeon).", "relaxations with a learned potential, and not DFT (152 atoms): 8 s on one shared H100.", "r²SCAN relaxation and single point, in our DFT code, 2 runs (150 to 152 atoms): 174 to 254 s each on 8 vCPUs (AMD EPYC, Intel Xeon).", "single points in HSE06, DD-PBE0, HISS, with the search for lower states, in our DFT code (152 atoms): 54 s on one H100.", "HSE06 relaxation and single point, in our DFT code (152 atoms): 28 s on one H100.", "r²SCAN force constants by finite differences, in our DFT code, 2 runs (150 to 152 atoms): 213 to 773 s each on 8 vCPUs (AMD EPYC, Intel Xeon).", "the molecule N₂ in each method, with its modes, in our DFT code (2 atoms): 271 s on 8 vCPUs (AMD EPYC 9755).", "rough r²SCAN relaxations of a search, in our DFT code (150 atoms): 7 s on one H200.", "r²SCAN relaxation and single point, in our DFT code (150 atoms): 11 s on one H200.", "single points in HSE06, DD-PBE0, HISS, with the search for lower states, in our DFT code (150 atoms): 37 s on one H200.", "HSE06 relaxation and single point, in our DFT code (150 atoms): 18 s on one H200.", "single points in r²SCAN, HSE06, DD-PBE0, HISS, with the search for lower states, in our DFT code (150 atoms): 104 s on one H200.", "single points in HSE06, with the search for lower states, in our DFT code (150 atoms): 29 s on one H200."]}